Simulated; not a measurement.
{"property": "nucleation of a metal on a surface: a small cluster, flat against heaped", "metal": "Ti", "atoms": 3, "substrate": "bare RuAl(110)", "series": ["Ti clusters on bare RuAl(110), by the number of atoms", "Clusters of 3 atoms on bare RuAl(110), by the metal", "Clusters of 3 Ti atoms, by the substrate"], "slab": "The slab was cut from the bulk crystal, with 4 atomic layers. The lowest 2 are held at the bulk's places. Its cell has 64 atoms. In r²SCAN+rVV10 this slab is slightly lower with weak magnetic moments, which may be an artefact of the functional.", "method": "Plane-wave PAW DFT, with a dipole correction, a 3×3 k-mesh and 0.15 eV of Gaussian smearing, from which the energies are extrapolated to none. PBEsol (cutoff 420 eV) chose the structures. r²SCAN+rVV10 (450 eV) and RPBE (420 eV) relaxed those again wherever they give a value, with no wider search. All are on r²SCAN+rVV10's lattice. In the DFT code each final energy had a search for lower electronic states with collinear spins, which doesn't try every magnetic order. There is no spin–orbit, zero-point or thermal term, and no vibrations were calculated. The free atom is in each method's lowest state, which needn't be the real atom's.", "search": "The learned potentials PET-MAD-S v1.6.0 and PET-OMat-S v1.0.0 (with D3) and a third one relaxed 370 random, grown and altered starts, and any that split or came within 4.3 Å of its periodic image was dropped. PBEsol at 420 eV on a 2×2 k-mesh shifted off Γ began to relax 9 of their low structures, and went on with 1, of which 1 had the full settings. A potential also chose some of the relaxations' steps, but every structure here ends on DFT's own forces (at most 0.06 eV/Å, or 0.08 in the other relaxed methods).", "definitions": "A cluster is heaped if an atom sits on top of others, or stands over 1.2 Å above one and clearly further from the slab, so an upright one counts. Any other is called flat, and can be tilted, puckered or even three-dimensional. Either may be a saddle. One under which a bond of the slab has parted counts apart, as reacted. Reactions, alloying and defects weren't searched for. But for their difference, the energies are of the lower of flat and heaped, and a positive binding is a gain.", "known_errors": "This method missed our own marks against measurements. In r²SCAN+rVV10, dimers' binding on metals had a median error of 47% (0.09 eV; always guessing the measured median gives 34%), too strong in 6 of 14, with the right sign in 10 of 11 changes over 0.1 eV. Lone atoms' binding, nearly all on metals, had a median error of 26% (0.53 eV; always guessing the measured median gives 15%), too strong in 21 of 26, with the right sign in 48 of 62 changes over 0.1 eV. Whether the flat cluster of six is the lower gave the observed wetting in 50 of 59 pairs, and wrongly said 'wets' in 9 and 'does not wet' in 0, while guessing that metals alone are wetted gets 50. No nitride, silica or passivated face was among these. A search of twice the effort from another seed, on 25 random pairs of this sort, ended over 0.1 eV lower for 8 of 129 structures and as much higher for 1 (by at most 1.2 eV, or 11% of that one's binding against free atoms). It found 6 forms that the first hadn't, and missed 3. With a denser mesh (and a metal one layer thicker) or a wider sheet, the binding per atom of 12 clusters of four against free atoms moved by at most 0.09 eV (2%). Heaped less flat moved by at most 0.11 eV (10% of its mean size), but for one case whose new search missed the lowest heap, by 2.0 eV.", "doubts": ["Some of these results are doubtful; see the notes after them."], "energies_eV": {"binding per atom, against lone adatoms": {"PBEsol": -0.23, "r²SCAN+rVV10": -0.2, "RPBE": -0.23}, "binding of the last atom, against a lone adatom": {"PBEsol": -0.46, "r²SCAN+rVV10": -0.42, "RPBE": -0.46}, "energy per atom over the bulk metal": {"PBEsol": -0.52, "r²SCAN+rVV10": -0.53, "RPBE": -0.33}, "binding per atom, against free atoms": {"PBEsol": 6.34, "r²SCAN+rVV10": 5.4, "RPBE": 5.14}}, "agreement_on_the_sign": {"binding per atom, against lone adatoms": "all 3 methods agree"}, "forms_not_found": {"heaped": "The potentials' search gave no heaped structure, so DFT tried none."}, "structures_in_PBEsol": {"surface_cell_ang": [[11.91, 0.0], [-5.95, 8.42]], "flat": {"shape": "a line", "raised_atoms": 0, "distances_between_neighbours_ang": [3.25, 3.25], "each_atom's_nearest_in_the_slab_ang": ["Ru 2.14, Ru 2.40", "Ru 2.28, Ru 2.28", "Ru 2.14, Ru 2.40"], "heights_over_the_clean_slab's_highest_atom_but_H_ang": [1.73, 1.78, 1.73], "largest_move_of_a_slab_atom_but_H_ang": 0.11, "bader_charge_e": 2.27, "atoms'_Hirshfeld_moments_muB": [0.0, 0.0, 0.0], "moment_of_the_cell_muB": 0.0, "work_function_eV": 3.15, "binding_within_the_cluster_lifted_off_and_frozen_eV": 2.75, "binding_of_that_frozen_cluster_to_the_slab_eV": 16.28, "distance_to_its_periodic_image_ang": 5.4, "atoms_from_its_middle_ang": ["Ti -3.25 0.00 -0.02", "Ti 0.00 0.00 0.03", "Ti 3.25 0.00 -0.02"], "nearest_slab_atoms_ang": ["Ru 4.49 0.00 -1.76", "Ru -4.49 0.00 -1.76", "Ru 1.51 0.00 -1.67", "Ru -1.51 0.00 -1.67", "Al -2.98 -2.19 -1.73", "Al 2.98 2.19 -1.73", "Al -2.98 2.19 -1.73", "Al 2.98 -2.19 -1.73", "Al 0.00 -2.20 -1.73", "Al 0.00 2.20 -1.73"]}}, "lone_adatom": {"binding_against_the_free_atom_eV": {"PBEsol": 6.57, "r²SCAN+rVV10": 5.6, "RPBE": 5.37}, "in_PBEsol": {"each_atom's_nearest_in_the_slab_ang": ["Ru 2.24, Ru 2.25"], "heights_over_the_clean_slab's_highest_atom_but_H_ang": [1.69], "largest_move_of_a_slab_atom_but_H_ang": 0.08, "bader_charge_e": 0.81, "atoms'_Hirshfeld_moments_muB": [0.0], "moment_of_the_cell_muB": 0.0, "work_function_eV": 4.04}}, "free_atom's_unpaired_electrons": {"PBEsol": 4.0, "r²SCAN+rVV10": 4.0, "RPBE": 3.7}, "bulk_metal_cohesive_energy_eV": {"PBEsol": 5.82, "r²SCAN+rVV10": 4.87, "RPBE": 4.81}, "clean_slab_in_PBEsol": {"work_function_eV": 4.78}, "other_runs": "Those of the lone adatom, the clean slab and the other references are in this pair's record of two atoms, and each smaller cluster's in its own.", "notes_on_the_results": {"doubts": ["The program questioned the state or energy of the lone adatom in r²SCAN+rVV10 (unconfirmed_state) and the clean slab in r²SCAN+rVV10 (lower_energy_magnetic_state).", "The clean slab is magnetic in r²SCAN+rVV10, which may be an artefact, and the energies there include whatever of that magnetism the metal quenches."]}, "run_times": ["relaxations with a learned potential, and not DFT, 3 runs (67 atoms): 1 to 12 s each on one shared H100.", "search for a cluster's structures on the learned potential PET-MAD-S v1.6.0 (67 atoms): 354 s on 8 vCPUs (AMD EPYC).", "search for a cluster's structures on the learned potential PET-OMat-S v1.0.0 (67 atoms): 263 s on 8 vCPUs (AMD EPYC).", "PBEsol points of a first look at a cluster, in the DFT code, 4 runs (67 atoms): 11 to 16 s each on one H100.", "PBEsol points of a first look at a cluster (first steps chosen on PET-MAD-S v1.6.0, corrected to them), in the DFT code, 3 runs (67 atoms): 18 to 21 s each on one H100.", "PBEsol points of a first look at a cluster (first steps chosen on PET-OMat-S v1.0.0, corrected to them), in the DFT code, 2 runs (67 atoms): 17 s each on one H100.", "PBEsol points that relax a cluster, with the search for lower states (first steps chosen on PET-MAD-S v1.6.0, corrected to them), in the DFT code (67 atoms): 24 s on one H100.", "r²SCAN+rVV10 points that relax a cluster, with the search for lower states (first steps chosen on PET-MAD-S v1.6.0, corrected to them), in the DFT code (67 atoms): 68 s on one H100.", "RPBE points that relax a cluster, with the search for lower states (first steps chosen on PET-MAD-S v1.6.0, corrected to them), in the DFT code (67 atoms): 65 s on one H100.", "PBEsol single points of a cluster lifted off its slab, with the search for lower states, in the DFT code (3 atoms): 29 s on one H100."]}